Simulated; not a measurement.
{"material": "Fm-3m ThN(100) on P2₁ HfZrO₄(001) [ferroelectric hafnia (100)]", "family": "metals on semiconductors and insulators", "design": {"substrate": "HfZrO4 P2_1", "film": "ThN", "fit": 1}, "method": "One abrupt interface between two stoichiometric slabs in vacuum, at 0 K, with the film strained to the substrate. Indices are on the axes of each space group's standard setting. Each crystal was relaxed beforehand in r²SCAN+rVV10 in VASP. The learned potential PET-MAD ranked its faces and endings, and with D3 chose the arrangement, and but for magnetic metals and some other magnets set the film's thinning and inner displacements and each slab's far face, which DFT holds as they are. r²SCAN+rVV10 in our DFT code (PAW, 480 eV, dipole correction) relaxed up to 6 Å on each side of the interface, and the same atoms of each slab alone, for up to three pairs of endings. The values are those of the pair with the highest work of separation less the cost of its two cuts, which is the potential's less what the bare slabs gain in DFT. Band edges are those of the unstrained bulk crystals in HSE06, plus any spin–orbit shift from r²SCAN in VASP, lined up by the atoms' potentials in each slab's middle, and followed to the interface along any field there.", "check_against_measurements": {"summary": "The barriers were compared with published measurements on 249 pairs, whatever face was measured and with a pair's two barriers related by its measured gap, and were 0.45 eV off for electrons and 0.53 for holes (root mean square), with the largest misses on wide gaps. Their differences between two substrates under one metal beat predicting none, though for electrons only narrowly without the gaps of over 5 eV, but those between two metals on one substrate didn't: they were 0.44 eV off against 0.38, though 70% of those measured at 0.2 eV or more had the right sign. The works were compared with those of 62 pairs, mostly from liquid drops on ceramics or glass and then raised by 28% (the median by which the solid metals' calculated surface energies exceed their liquids' measured surface tensions), and were 0.76 J/m² too high on average, most of all on nitrides, SiC and diamond, and their differences were worse than predicting none (1.04 against 0.54 J/m²). The dipole is unchecked. Where two metals' barriers were calculated to differ by 0.65 eV or more, the measured difference was typically a third of that, so a ranking of metals is the calculation's, and may not hold in real contacts. The 25 electron barriers that were calculated at 0.6 eV or less, with 1.5 eV or more for holes, were 0.5 eV too low on average. About a fifth of the library was added after this comparison: most of its magnets, ordered alloys and semimetals, every crystal of over 24 atoms, and those with Pr, Nd or a noble gas. Eleven electron barriers with those metals, seven of them Cr's, were then 0.77 eV off, or 0.43 without Cr on BN, which was 2.2 eV too low. Three more were stopped unfinished.", "properties": {"electron barrier": {"bar": "missed, with an error in a change of substrate of 0.63 eV, against a bar of 0.40 and 1.31 for predicting no change", "least_change_taken_as_resolved": "0.65 eV"}, "hole barrier": {"bar": "missed, with an error in a change of substrate of 0.80 eV, against a bar of 0.40 and 1.71 for predicting no change", "least_change_taken_as_resolved": "0.8 eV"}}, "failed": {"a barrier's change between two metals on one substrate": "an error of 0.44 eV, against a bar of 0.40 and 0.38 for predicting no change", "work of separation": "an error in a change of 1.04 J/m², against a bar of 0.45 and 0.54 for predicting no change"}}, "known_limit": "Against measurements of liquid metals on crystals with a gap, this method's works of separation did worse than predicting no change. They are those of ideal, clean faces, and can be many times the measured ones, above all on diamond, SiC and nitrides.", "warnings": ["Under this face, HfZrO₄'s ordered cell has planes with unlike shares of Hf and Zr, where a random alloy's are alike. So its bare levels and the values belong to this ordering and ending, and needn't be the alloy's.", "HfZrO₄ is a small ordered cell, which stands for a crystal whose mixed atoms are usually disordered. Its gap and band edges may differ from a random one's by a few tenths of an eV.", "Nothing tests how far the two crystals would react in time, or whether this interface could be grown. Other faces, endings or oxygen contents can give very different values."], "caution": "Some of these results are doubtful; see the notes after them.", "substrate": {"formula": "HfZrO4", "space_group": "P2_1", "lattice_lengths_A": [5.039, 5.06, 5.247], "face": "(001)", "cells_in_the_ending": 1, "outer_planes_before_relaxing": "O, O at 0.5 Å, Zr at 1.1 Å, Zr at 1.4 Å (the cut goes through a plane of O₂, and leaves it partly filled, with O)", "on_the_relaxed_bare_face": "each element's outermost atom lies at a depth of 0.0 Å for O, 1.0 Å for Zr and 3.5 Å for Hf", "hse06_gap_eV": 5.72, "r2scan_rvv10_gap_without_spin_orbit_coupling_eV": 4.6, "spin_orbit_coupling_included": true, "bare_ionisation_energy_eV": 8.58, "bare_electron_affinity_eV": 2.86}, "film": {"formula": "ThN", "space_group": "Fm-3m", "lattice_lengths_A": [5.16, 5.16, 5.16], "face": "(100)", "cells_in_the_ending": 1, "outer_planes_before_relaxing": "ThN, ThN at 2.6 Å", "on_the_relaxed_bare_face": "each element's outermost atom lies at a depth of 0.0 Å for N and 0.0 Å for Th", "note": "The lattice lengths are the unstrained crystal's, and the bare levels the strained film's.", "bare_work_function_eV": 2.56}, "fit": "2 cells of ThN(100) on 1 of HfZrO₄(001), with [010] along [100], in 25.5 Å² and 68 atoms; the film is strained by −1.9% and −2.4% in the plane and +1.8% along its normal", "values": {"electron_barrier_eV": 1.32, "hole_barrier_eV": 4.4, "work_of_separation_J_per_m2": 2.65, "shortest_distance_across_A": 2.42, "interface_dipole_eV": -1.62}, "standard_errors": {"work_of_separation_J_per_m2": 0.02, "electron_barrier_eV": 0.12, "hole_barrier_eV": 0.12, "interface_dipole_eV": 0.04}, "definitions": {"electron_barrier_eV": "The substrate's conduction edge less the Fermi level.", "hole_barrier_eV": "The Fermi level less the substrate's valence edge.", "work_of_separation_J_per_m2": "The energy to part the interface into two relaxed slabs, with the film still strained.", "shortest_distance_across_A": "The shortest distance between an atom of the substrate and one of the film.", "interface_dipole_eV": "How far joining raises the film's levels against the substrate's, from where a common vacuum level puts them.", "standard_errors": "Rough allowances for tied endings, a field in a slab, charge in r²SCAN's bands or a semimetal's gap on the k-mesh. They aren't statistical, and leave out the method's own error."}, "search": ["the learned potential PET-MAD, with D3's dispersion, relaxed 32 placings of 2 pairs of endings, and has a work of separation of 2.59 J/m² for this one", "HfZrO₄ ends, before relaxing and in one cell of its face, in O, O at 0.5 Å, Zr at 1.1 Å, Zr at 1.4 Å (the cut goes through a plane of O₂, and leaves it partly filled, with O)", "ThN ends, before relaxing and in one cell of its face, in ThN, ThN at 2.6 Å", "HfZrO₄'s indices are on its ordered cell's axes, and its (001) is the (100) face of its parent ferroelectric hafnia"], "other_endings": ["in the same DFT with HfZrO₄ ending in O, O at 0.5 Å, Hf at 1.0 Å, Hf at 1.4 Å (the cut goes through a plane of O₂, and leaves it partly filled, with O), which ranks 0.04 J/m² behind: electron barrier 1.07 eV, hole barrier 4.65 eV, dipole −1.54 eV and work of separation 2.61 J/m², with a bare ionisation energy of 8.75 eV for HfZrO₄ and Th–O nearest across (its joined cell's furthest atom, of O, moved 0.46 Å)", "another pair of endings ties with the first, in this ranking or in the potential's alone, so its values could have come first"], "bonding": "shortest distance across 2.42 Å (Th–O, the film's atom first); contacts within 1.17 times their covalent radii and 0.7 Å of both atoms' shortest: Th–O 15.7 per nm² at 2.42–2.69 Å", "structure": {"cell_A": [[5.039, 0.0, 0.0], [0.0, 5.06, 0.0], [0.0, 0.0, 46.08]], "symbols": "O O Hf Hf O O O O Zr Zr O O O O Hf Hf O O O O Zr Zr O O O O Hf Hf O O O O Zr Zr O O O O Hf Hf O O O O Zr Zr O O Th N Th N Th N Th N Th N Th N Th N Th N Th N Th N", "substrate_atoms": 48, "positions_from_the_learned_potential_A": [[0.01, 1.22, 6.68], [2.49, 3.9, 6.87], [1.21, 2.5, 7.61], [3.81, 0.03, 7.79], [2.71, 1.57, 8.47], [0.1, 3.77, 8.71], [0.1, 1.25, 9.26], [2.78, 4.21, 9.6], [3.83, 2.51, 10.22], [1.19, 0.0, 10.51], [2.17, 1.77, 11.1], [4.86, 3.79, 11.53], [4.84, 1.26, 11.84], [2.17, 4.34, 12.31], [1.16, 2.52, 12.84], [3.87, 5.05, 13.17], [2.86, 1.8, 13.69], [0.2, 3.78, 14.22], [0.19, 1.25, 14.39], [2.89, 4.36, 14.93], [3.86, 2.51, 15.46], [1.18, 5.04, 15.79], [2.14, 1.83, 16.32], [4.84, 3.78, 16.87], [4.83, 1.25, 17.03], [2.17, 4.34, 17.56], [1.16, 2.52, 18.08], [3.87, 5.05, 18.42], [2.86, 1.8, 18.94], [0.2, 3.78, 19.47], [0.19, 1.25, 19.64], [2.9, 4.36, 20.18], [3.86, 2.51, 20.71], [1.18, 5.04, 21.04], [2.14, 1.83, 21.57], [4.87, 3.79, 22.11], [4.82, 1.26, 22.33], [2.22, 4.3, 22.85], [1.18, 2.53, 23.31], [3.88, 5.05, 23.67], [2.79, 1.71, 24.32], [0.19, 3.81, 24.65], [0.19, 1.29, 24.91], [2.91, 4.27, 25.61], [3.94, 2.54, 26.0], [1.21, 0.11, 26.2], [2.51, 1.52, 27.1], [0.1, 3.81, 27.24], [3.86, 0.07, 39.4], [3.86, 2.61, 39.31], [3.86, 2.6, 36.84], [3.86, 0.07, 36.98], [3.85, 0.07, 34.29], [3.85, 2.6, 34.29], [3.85, 2.6, 31.73], [3.87, 0.09, 31.55], [3.87, 0.12, 28.93], [3.81, 2.61, 29.43], [1.34, 2.6, 39.4], [1.34, 0.08, 39.31], [1.34, 0.07, 36.84], [1.34, 2.6, 36.98], [1.33, 2.6, 34.29], [1.33, 0.07, 34.29], [1.34, 0.06, 31.71], [1.31, 2.59, 31.6], [1.3, 2.57, 28.96], [1.39, 0.06, 29.36]], "relaxed_positions_A": [[0.01, 1.22, 6.68], [2.49, 3.9, 6.87], [1.21, 2.5, 7.61], [3.81, 0.03, 7.79], [2.71, 1.57, 8.47], [0.1, 3.77, 8.71], [0.1, 1.25, 9.26], [2.78, 4.21, 9.6], [3.83, 2.51, 10.22], [1.19, 0.0, 10.51], [2.17, 1.77, 11.1], [4.86, 3.79, 11.53], [4.84, 1.26, 11.84], [2.17, 4.34, 12.31], [1.16, 2.52, 12.84], [3.87, 5.05, 13.17], [2.86, 1.8, 13.69], [0.2, 3.78, 14.22], [0.19, 1.25, 14.39], [2.89, 4.36, 14.93], [3.86, 2.51, 15.46], [1.18, 5.04, 15.79], [2.14, 1.83, 16.32], [4.84, 3.78, 16.87], [4.83, 1.25, 17.03], [2.17, 4.34, 17.56], [1.16, 2.52, 18.08], [3.87, 5.05, 18.42], [2.86, 1.8, 18.94], [0.2, 3.78, 19.47], [0.19, 1.25, 19.64], [2.9, 4.36, 20.18], [3.86, 2.51, 20.71], [1.18, 5.04, 21.04], [2.14, 1.83, 21.57], [4.86, 3.78, 22.07], [4.82, 1.25, 22.31], [2.2, 4.32, 22.82], [1.17, 2.53, 23.32], [3.85, 5.06, 23.7], [2.79, 1.75, 24.29], [0.22, 3.83, 24.62], [0.18, 1.31, 24.89], [2.97, 4.36, 25.6], [3.96, 2.54, 26.02], [1.2, 0.14, 26.19], [2.5, 1.55, 27.08], [0.12, 3.84, 27.22], [3.84, 0.09, 39.45], [3.84, 2.63, 39.36], [3.84, 2.62, 36.88], [3.84, 0.1, 37.02], [3.83, 0.1, 34.34], [3.83, 2.63, 34.34], [3.83, 2.63, 31.75], [3.84, 0.11, 31.51], [3.85, 0.14, 28.92], [3.77, 2.65, 29.41], [1.32, 2.62, 39.45], [1.32, 0.1, 39.36], [1.32, 0.09, 36.88], [1.32, 2.63, 37.02], [1.31, 2.63, 34.34], [1.31, 0.1, 34.34], [1.32, 0.09, 31.74], [1.3, 2.62, 31.56], [1.28, 2.59, 28.94], [1.39, 0.08, 29.35]], "largest_force_eV_per_A": 0.057}, "notes_on_the_results": {"warnings": ["HfZrO₄'s bare levels, and so the dipole, are those of its partly filled plane, and may be far from a real surface's. So may the line-up, where the crystals hardly bond."]}, "run_times": ["structure search with the learned potential PET-MAD and D3 (68 atoms): 161 s on 16 vCPUs (AMD EPYC).", "r²SCAN+rVV10 potentials and edges of a bulk crystal in our DFT code (12 atoms): 9 s on 16 vCPUs (AMD EPYC).", "HSE06 band edges of a bulk crystal in our DFT code (12 atoms): 15 s on 16 vCPUs (Intel Xeon).", "r²SCAN+rVV10 relaxation of a slab in our DFT code, 3 runs (20 to 68 atoms): 129 to 897 s each on 16 vCPUs (AMD EPYC, Intel Xeon).", "r²SCAN+rVV10 single point of a slab in our DFT code, 3 runs (20 to 68 atoms): 37 to 419 s each on 16 vCPUs (AMD EPYC).", "r²SCAN+rVV10 relaxation of a slab in our DFT code, 2 runs (48 atoms): 43 to 63 s each on 16 vCPUs (AMD EPYC).", "r²SCAN+rVV10 single point of a slab in our DFT code, 2 runs (48 atoms): 37 to 49 s each on 16 vCPUs (AMD EPYC)."]}